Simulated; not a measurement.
{"series": "Adsorption of WF6 on H-ended (100) faces", "what_changes": "the semiconductor", "about": "These values are gathered from the members' own records, and the series may have further members that aren't given here. A pair of members is compared in the methods that have both. The methods disagree on it if two put it in opposite orders, each by more than any stated margin, and it's otherwise too close to tell if one is within that margin. Signs are counted likewise. A percentage is null where the mean size is within the margin. Agreement between methods doesn't show that they're right.", "quantities": [{"quantity": "adsorption energy, in eV", "methods_and_checks": ["Plane-wave PAW DFT, with one adsorbate in a periodic slab's cell. A learned potential proposed the poses, r²SCAN+rVV10 relaxed the best, and the other functionals took its lowest structure, which they relaxed again on metals and left as it was elsewhere, so another form may be lower in them. Each value is for the lowest structure found in which the adsorbate stays whole, counted from the clean slab and the free adsorbate, and is negative for binding. A member that reacted in every start, or in effect in its lowest structure, is missing. Reactions weren't searched for and no barrier was calculated, so a member with no remark on a lower product may be only metastable too. Members can also differ in their cell, as each one's coverage shows, and unlike surfaces in their slab's thickness and in how fully they're ended."], "members": [{"member": "diamond(100)-(2×1), with one H on each dimer atom", "note": "1.0 per nm²; no bond to the surface; its class is unchecked against measurements; its own record has a doubt", "r²SCAN+rVV10": -0.31, "rev-vdW-DF2": -0.25, "RPBE-D3": -0.32, "HSE06-D3": -0.28}, {"member": "Si₀.₅Ge₀.₅(100)-(2×1), with one H on each dimer atom", "note": "0.8 per nm²; no bond to the surface; its class is unchecked against measurements; its own record has a doubt", "r²SCAN+rVV10": -0.35, "rev-vdW-DF2": -0.3, "RPBE-D3": -0.38, "HSE06-D3": -0.42}, {"member": "Ge(100)-(2×1), with one H on each dimer atom", "note": "0.8 per nm²; no bond to the surface; its class is unchecked against measurements; its own record has a doubt", "r²SCAN+rVV10": -0.35, "rev-vdW-DF2": -0.3, "RPBE-D3": -0.39, "HSE06-D3": -0.41}, {"member": "GaAs(100)-(2×2), ending in As dimers with one H each", "note": "0.8 per nm²; W bonded to the surface's As at 2.78 Å; its class is unchecked against measurements", "r²SCAN+rVV10": -0.4, "rev-vdW-DF2": -0.19, "RPBE-D3": -0.14, "HSE06-D3": -0.52, "ωB97M-V": -0.38}, {"member": "InP(100)-(2×2), ending in P dimers with one H each", "note": "0.7 per nm²; W bonded to the surface's P at 2.66 Å; its class is unchecked against measurements", "r²SCAN+rVV10": -0.61, "rev-vdW-DF2": -0.4, "RPBE-D3": -0.31, "HSE06-D3": -0.71, "ωB97M-V": -0.61}], "agreement": {"margin": 0.05, "all methods": {"on_each_member's_sign": {"agree": 5, "disagree": 0}, "on_each_pair's_order": {"agree": 1, "disagree": 5, "too_close_to_tell": 4}}, "rev-vdW-DF2 against r²SCAN+rVV10": {"on_each_member's_sign": {"agree": 5, "disagree": 0}, "on_each_pair's_order": {"agree": 4, "disagree": 1, "too_close_to_tell": 5}, "mean_difference": 0.116, "mean_absolute_difference_as_percent_of_the_mean_size": 28.7, "mean_absolute_difference_in_changes_between_members_as_percent_of_their_mean_size": 73.8}, "RPBE-D3 against r²SCAN+rVV10": {"on_each_member's_sign": {"agree": 5, "disagree": 0}, "on_each_pair's_order": {"agree": 1, "disagree": 3, "too_close_to_tell": 6}, "mean_difference": 0.096, "mean_absolute_difference_as_percent_of_the_mean_size": 31.7, "mean_absolute_difference_in_changes_between_members_as_percent_of_their_mean_size": 149.2}, "HSE06-D3 against r²SCAN+rVV10": {"on_each_member's_sign": {"agree": 5, "disagree": 0}, "on_each_pair's_order": {"agree": 5, "disagree": 0, "too_close_to_tell": 5}, "mean_difference": -0.064, "mean_absolute_difference_as_percent_of_the_mean_size": 18.8, "mean_absolute_difference_in_changes_between_members_as_percent_of_their_mean_size": 52.3}, "ωB97M-V against r²SCAN+rVV10": {"on_each_member's_sign": {"agree": 2, "disagree": 0}, "on_each_pair's_order": {"agree": 1, "disagree": 0}, "mean_difference": 0.01, "mean_absolute_difference_as_percent_of_the_mean_size": 2.0, "mean_absolute_difference_in_changes_between_members_as_percent_of_their_mean_size": 9.5}}}]}